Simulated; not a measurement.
{"formula": "Sc2Zn2Ga", "space_group": "Cmmm", "property": "plasma frequency and Fermi velocity", "method": {"name": "r²SCAN", "program": "The DFT code and BoltzTraP2 26.3.1", "known_error": "In our tests on 28 metals, its plasma frequencies missed the measured ones by 13% in the median and were mostly too high, most of all in the magnets Fe and FeSn, at 1.7 and 2.6 times the measured."}, "notes": ["BoltzTraP2 interpolated the bands from 378 irreducible k-points. The sums over the Fermi surface are at 300 K, without spin–orbit coupling. The plasma frequency is Drude's, unscreened. All electrons are taken to have one mean free path λ, which isn't calculated. Correlations that make electrons heavier are left out."], "structure": {"cell": {"a": 4.215, "b": 13.226, "c": 3.171}, "sites": [["Sc", "4i", 0, 0.115, 0], ["Zn", "4j", 0, 0.2987, 0.5], ["Ga", "2c", 0.5, 0, 0.5]], "relaxed_in": "r²SCAN", "starting_structure": "a guess, made by putting other elements into a known structure and scaling its cell"}, "values": {"plasma_frequency_eV": 4.5, "rms_fermi_velocity_1e5_m_per_s": 4.43, "resistivity_times_mean_free_path_1e-16_ohm_m2": 11.4, "lowest_plasma_frequency_eV": 3.94, "highest_plasma_frequency_eV": 5.05, "resistivity_times_mean_free_path_along_best_axis_1e-16_ohm_m2": 9.22, "resistivity_times_mean_free_path_along_worst_axis_1e-16_ohm_m2": 14.2}, "ground_state": {"method": "r²SCAN", "program": "dft", "energy_above_hull_meV_per_atom": 65, "magnetic_order": "none"}, "notes_on_the_results": {"notes": ["The plasma frequency is 5.05 eV along c, 4.44 along b and 3.94 along a, with a root mean square of 4.50. On their own k-mesh, these sums have 0.70 states per eV and atom at the Fermi level.", "The resistivity times λ is 9.22 × 10⁻¹⁶ Ω m² along c, 11.9 along b and 14.2 along a, with a harmonic mean of 11.4."]}, "run_times": {"this_property": ["r²SCAN single point with band energies, 3 runs (5 atoms, 480 k-points): from 8 s (bands at 156 k-points) to 19 s (bands at 378 k-points) on 4 vCPUs (AMD EPYC), summing to 40 s.", "BoltzTraP2, band interpolation and Boltzmann transport, 2 runs (5 atoms): 6 s (4 bands, 156 irreducible k-points) and 8 s (5 bands, 378 irreducible k-points) on 4 vCPUs (AMD EPYC).", "Together these used 3.6 vCPU-minutes."]}}